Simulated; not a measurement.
{"material": "P-6m2 GaSe(0001) on Fm-3m CdF₂(111)", "family": "junctions of semiconductors and insulators", "design": {"substrate": "CdF2", "film": "GaSe", "fit": 1}, "method": "One abrupt interface between two stoichiometric slabs in vacuum, at 0 K, with the film strained to the substrate. Indices are on the axes of each space group's standard setting. Each crystal was relaxed beforehand in r²SCAN+rVV10 in VASP. The learned potential PET-MAD ranked its faces and endings, and with D3 chose the arrangement, and but for magnetic metals and some other magnets set the film's thinning and inner displacements and each slab's far face, which DFT holds as they are. r²SCAN+rVV10 in our DFT code (PAW, 480 eV, dipole correction) relaxed up to 6 Å on each side of the interface, and the same atoms of each slab alone, for up to three pairs of endings. The values are those of the pair with the highest work of separation less the cost of its two cuts, which is the potential's less what the bare slabs gain in DFT. Band edges are those of the unstrained bulk crystals in HSE06, plus any spin–orbit shift from r²SCAN in VASP, lined up by the atoms' potentials in each slab's middle, and followed to the interface along any field there.", "check_against_measurements": {"summary": "The valence offsets were compared with published measurements on 103 pairs, whatever face was measured, and the conduction offsets on 40, many of them derived from measured gaps. They were 0.91 and 0.93 eV off (root mean square). Half of the valence offsets were within 0.38 eV, but 19 missed by over 1 eV, and the worst by 3.9 eV. Sorted afterwards, those with a face that is said to be made neutral by a partly filled plane, or with a warning of a field, did no better than predicting no change, and those with a gap of over 6 eV were about 1.2 eV off. The work and the dipole are unchecked. About a fifth of the library was added after this comparison: most of its magnets, ordered alloys and semimetals, every crystal of over 24 atoms, and those with Pr, Nd or a noble gas.", "properties": {"valence offset": {"bar": "missed, with a mean error in a change of 0.92 eV, against a bar of 0.35 and 1.76 for predicting no change", "least_change_taken_as_resolved": "0.95 eV"}, "conduction offset": {"bar": "missed, with a mean error in a change of 0.70 eV, against a bar of 0.35 and 1.42 for predicting no change", "least_change_taken_as_resolved": "0.95 eV"}}}, "known_limit": "Our DFT code often warns that a k-mesh, which is shifted off Γ, lacks the crystal's symmetry. For 107 bulk crystals with that warning, the HSE06 gaps were within 0.1 eV of VASP's. Its effect on the slabs is untested.", "warnings": ["Nothing tests how far the two crystals would react in time, or whether this interface could be grown. Other faces, endings or oxygen contents can give very different values."], "substrate": {"formula": "CdF2", "space_group": "Fm-3m", "lattice_lengths_A": [5.378, 5.378, 5.378], "face": "(111)", "cells_in_the_ending": 1, "outer_planes_before_relaxing": "F, Cd at 0.8 Å, F at 1.6 Å", "on_the_relaxed_bare_face": "each element's outermost atom lies at a depth of 0.0 Å for F and 0.8 Å for Cd", "hse06_gap_eV": 5.22, "r2scan_rvv10_gap_without_spin_orbit_coupling_eV": 3.74, "spin_orbit_coupling_included": true, "bare_ionisation_energy_eV": 9.61, "bare_electron_affinity_eV": 4.38}, "film": {"formula": "GaSe", "space_group": "P-6m2", "lattice_lengths_A": [3.76, 3.76, 16.028], "face": "(0001)", "cells_in_the_ending": 1, "outer_planes_before_relaxing": "Se, Ga at 1.2 Å", "on_the_relaxed_bare_face": "each element's outermost atom lies at a depth of 0.0 Å for Se and 1.1 Å for Ga", "note": "The lattice lengths are the unstrained crystal's, and the bare levels the strained film's.", "hse06_gap_eV": 1.78, "r2scan_rvv10_gap_without_spin_orbit_coupling_eV": 1.39, "spin_orbit_coupling_included": true, "bare_ionisation_energy_eV": 5.44, "bare_electron_affinity_eV": 3.66}, "fit": "1 cell of GaSe(0001) on 1 of CdF₂(111), with [11-20] along [10-1], in 12.5 Å² and 34 atoms; the film is strained by +1.1% and +1.1% in the plane and −0.7% along its normal", "values": {"valence_offset_eV": 3.32, "conduction_offset_eV": -0.13, "work_of_separation_J_per_m2": 0.48, "shortest_distance_across_A": 3.09, "interface_dipole_eV": -0.85, "alignment": "between types I and II, as the two conduction edges are nearly level"}, "standard_errors": {"valence_offset_eV": 0.01, "conduction_offset_eV": 0.01}, "definitions": {"valence_offset_eV": "The film's valence edge less the substrate's.", "conduction_offset_eV": "The film's conduction edge less the substrate's.", "work_of_separation_J_per_m2": "The energy to part the interface into two relaxed slabs, with the film still strained.", "shortest_distance_across_A": "The shortest distance between an atom of the substrate and one of the film.", "interface_dipole_eV": "How far joining raises the film's levels against the substrate's, from where a common vacuum level puts them.", "standard_errors": "Rough allowances for tied endings, a field in a slab, charge in r²SCAN's bands or a semimetal's gap on the k-mesh. They aren't statistical, and leave out the method's own error."}, "search": ["the learned potential PET-MAD, with D3's dispersion, relaxed 32 placings of 2 pairs of endings, and has a work of separation of 0.53 J/m² for this one", "CdF₂ ends, before relaxing and in one cell of its face, in F, Cd at 0.8 Å, F at 1.6 Å", "GaSe ends, before relaxing and in one cell of its face, in Se, Ga at 1.2 Å"], "other_endings": ["in the same DFT with GaSe ending in another arrangement of the same planes, which ranks 0.00 J/m² behind: valence offset +3.29 eV, conduction offset −0.15 eV, dipole −0.86 eV and work of separation 0.48 J/m², with a bare ionisation energy of 5.46 eV for GaSe and Se–Cd nearest across (its joined cell's furthest atom, of Se, moved 0.02 Å)", "another pair of endings ties with the first, in this ranking or in the potential's alone, so its values could have come first"], "bonding": "shortest distance across 3.09 Å (Se–Cd, the film's atom first); contacts within 1.17 times their covalent radii and 0.7 Å of both atoms' shortest: none", "structure": {"cell_A": [[3.803, 0.0, 0.0], [-1.902, 3.294, 0.0], [0.0, 0.0, 61.44]], "symbols": "F Cd F F Cd F F Cd F F Cd F F Cd F F Cd F Se Ga Ga Se Se Ga Ga Se Se Ga Ga Se Se Ga Ga Se", "substrate_atoms": 18, "positions_from_the_learned_potential_A": [[0.0, 0.0, 6.71], [1.91, 1.1, 7.49], [0.0, 2.2, 8.28], [1.9, 1.1, 9.83], [0.0, 2.2, 10.59], [1.9, 3.29, 11.37], [-0.0, 2.2, 12.91], [-1.9, 3.29, 13.69], [1.9, 1.1, 14.46], [-1.9, 3.29, 16.02], [1.9, 1.1, 16.79], [-0.0, 2.2, 17.57], [1.9, 1.1, 19.13], [-0.0, 2.2, 19.87], [1.9, 3.29, 20.66], [-0.0, 2.19, 22.22], [1.9, 3.29, 22.96], [1.9, 1.1, 23.79], [0.0, 2.19, 54.73], [1.9, 1.1, 53.59], [1.91, 1.09, 51.15], [0.0, 2.19, 50.0], [1.91, 3.28, 46.76], [0.01, 2.19, 45.62], [0.01, 2.18, 43.19], [1.91, 3.28, 42.05], [0.0, 2.19, 38.8], [1.9, 1.09, 37.66], [1.9, 1.09, 35.23], [0.0, 2.19, 34.09], [1.91, 3.28, 30.84], [0.01, 2.18, 29.69], [0.0, 2.19, 27.25], [-1.9, 3.29, 26.15]], "relaxed_positions_A": [[0.0, 0.0, 6.71], [1.91, 1.1, 7.49], [0.0, 2.2, 8.28], [1.9, 1.1, 9.83], [0.0, 2.2, 10.59], [1.9, 3.29, 11.37], [0.0, 2.2, 12.91], [-1.9, 3.29, 13.69], [1.9, 1.1, 14.46], [-1.9, 3.29, 16.02], [1.9, 1.1, 16.79], [0.0, 2.2, 17.57], [1.9, 1.1, 19.11], [-0.0, 2.19, 19.89], [1.9, 3.29, 20.66], [-0.0, 2.19, 22.21], [1.9, 3.29, 22.98], [1.9, 1.1, 23.76], [-0.0, 2.2, 54.65], [1.9, 1.1, 53.5], [1.9, 1.1, 51.06], [-0.0, 2.2, 49.92], [1.9, 3.29, 46.68], [0.0, 2.19, 45.54], [0.0, 2.19, 43.1], [1.9, 3.29, 41.96], [-0.0, 2.2, 38.71], [1.9, 1.1, 37.58], [1.9, 1.1, 35.14], [-0.0, 2.2, 34.0], [1.9, 3.29, 30.76], [0.0, 2.19, 29.62], [0.0, 2.19, 27.19], [-1.9, 3.29, 26.07]], "largest_force_eV_per_A": 0.05}, "run_times": ["structure search with the learned potential PET-MAD and D3 (34 atoms): 134 s on 16 vCPUs (AMD EPYC).", "r²SCAN+rVV10 potentials and edges of a bulk crystal in our DFT code, 2 runs (3 to 8 atoms): 5 to 8 s each on 16 vCPUs (AMD EPYC).", "HSE06 band edges of a bulk crystal in our DFT code, 2 runs (3 to 8 atoms): 5 to 9 s each on 16 vCPUs (AMD EPYC).", "r²SCAN+rVV10 relaxation of a slab in our DFT code, 5 runs (16 to 34 atoms): 20 to 127 s each on 16 vCPUs (AMD EPYC, Intel Xeon).", "r²SCAN+rVV10 single point of a slab in our DFT code, 5 runs (16 to 34 atoms): 25 to 110 s each on 16 vCPUs (Intel Xeon)."]}